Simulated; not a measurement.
{"series": "added HF (3/2 for each (1×1) cell), on bare (110) faces of the class: oxide", "what_changes": "the material, and with it the slab's cell and thickness", "about": "These values are gathered from the members' own records, and the series may have further members that aren't given here. A pair of members is compared in the methods that have both. The methods disagree on it if two put it in opposite orders, each by more than any stated margin, and it's otherwise too close to tell if one is within that margin. Signs are counted likewise. A percentage is null where the mean size is within the margin. Agreement between methods doesn't show that they're right.", "quantities": [{"quantity": "the mean energy of HF(g) → HF(surface, split or whole), in eV", "methods_and_checks": ["r²SCAN+rVV10, on the lowest structures that a search on learned potentials and DFT's relaxations found. A mean or a change counts from the starting surface. RPBE, rev-vdW-DF2 and HSE06 are single points on the r²SCAN+rVV10 structures and lattice, and of those only rev-vdW-DF2 has dispersion. The cell keeps the untreated lattice, so a modified layer can be strained. Energies have no zero-point, thermal or spin–orbit terms, and none is a barrier. These values haven't been checked against measurements."], "members": [{"member": "bare rutile GeO₂(110), at 8.4 per nm²", "note": "The added atoms lie on the surface, and break none of its back bonds. Still whole: 3 of the 9 HF.", "r²SCAN+rVV10": -1.36, "RPBE": -0.65, "rev-vdW-DF2": -1.11, "HSE06": -1.08}, {"member": "bare rutile SnO₂(110), at 7.0 per nm²", "note": "The added atoms lie on the surface, and break none of its back bonds. Still whole: 3 of the 9 HF.", "r²SCAN+rVV10": -1.65, "RPBE": -0.98, "rev-vdW-DF2": -1.39, "HSE06": -1.38}, {"member": "bare rutile TiO₂(110), at 7.8 per nm²", "note": "Back bonds broken in the cell: 6. Added atoms that lie beneath a neighbour, other than H on N, O or a halogen: 0. Still whole: 0 of the 9 HF. Formed, and still on the surface: 3 H₃O⁺.", "r²SCAN+rVV10": -1.28, "RPBE": -0.63, "rev-vdW-DF2": -1.1, "HSE06": -0.99}], "agreement": {"margin": 0.03, "all methods": {"on_each_member's_sign": {"agree": 3, "disagree": 0}, "on_each_pair's_order": {"agree": 2, "disagree": 0, "too_close_to_tell": 1}}, "RPBE against r²SCAN+rVV10": {"on_each_member's_sign": {"agree": 3, "disagree": 0}, "on_each_pair's_order": {"agree": 2, "disagree": 0, "too_close_to_tell": 1}, "mean_difference": 0.677, "mean_absolute_difference_as_percent_of_the_mean_size": 47.3, "mean_absolute_difference_in_changes_between_members_as_percent_of_their_mean_size": 16.2}, "rev-vdW-DF2 against r²SCAN+rVV10": {"on_each_member's_sign": {"agree": 3, "disagree": 0}, "on_each_pair's_order": {"agree": 2, "disagree": 0, "too_close_to_tell": 1}, "mean_difference": 0.23, "mean_absolute_difference_as_percent_of_the_mean_size": 16.1, "mean_absolute_difference_in_changes_between_members_as_percent_of_their_mean_size": 21.6}, "HSE06 against r²SCAN+rVV10": {"on_each_member's_sign": {"agree": 3, "disagree": 0}, "on_each_pair's_order": {"agree": 3, "disagree": 0}, "mean_difference": 0.28, "mean_absolute_difference_as_percent_of_the_mean_size": 19.6, "mean_absolute_difference_in_changes_between_members_as_percent_of_their_mean_size": 5.4}}}, {"quantity": "the rise of the vacuum level over the slab's inside, in eV", "methods_and_checks": [{"for": ["bare rutile GeO₂(110), at 8.4 per nm²", "bare rutile SnO₂(110), at 7.0 per nm²"], "about": "r²SCAN+rVV10, on the lowest structures that a search on learned potentials and DFT's relaxations found. A mean or a change counts from the starting surface. RPBE, rev-vdW-DF2 and HSE06 are single points on the r²SCAN+rVV10 structures and lattice, and of those only rev-vdW-DF2 has dispersion. The cell keeps the untreated lattice, so a modified layer can be strained. Energies have no zero-point, thermal or spin–orbit terms, and none is a barrier. These values haven't been checked against measurements."}, {"for": ["bare rutile TiO₂(110), at 7.8 per nm²"], "about": "r²SCAN+rVV10, on the lowest structures that a search on learned potentials and DFT's relaxations found. A mean or a change counts from the starting surface. RPBE, rev-vdW-DF2 and HSE06 are single points on the r²SCAN+rVV10 structures and lattice, and of those only rev-vdW-DF2 has dispersion. The cell keeps the untreated lattice, so a modified layer can be strained. Energies have no zero-point, thermal or spin–orbit terms, and none is a barrier. These values haven't been checked against measurements. A rebuilt layer's shift of levels depends on the structure that its search ended in, which all the methods share. In 76 such layers a second search moved it by a mean 22% (0.24 eV) in r²SCAN+rVV10, and by up to 2 eV, with a change of sign. It moved 78 plain overlayers' shifts by a mean 4%, and seven of those by 0.05 to 0.5 eV."}], "members": [{"member": "bare rutile GeO₂(110), at 8.4 per nm²", "r²SCAN+rVV10": -0.03, "RPBE": 0.05, "rev-vdW-DF2": -0.01, "HSE06": 0.01}, {"member": "bare rutile SnO₂(110), at 7.0 per nm²", "r²SCAN+rVV10": 0.45, "RPBE": 0.55, "rev-vdW-DF2": 0.49, "HSE06": 0.48}, {"member": "bare rutile TiO₂(110), at 7.8 per nm²", "r²SCAN+rVV10": -0.02, "RPBE": -0.01, "rev-vdW-DF2": -0.04, "HSE06": 0.02}], "agreement": {"margin": 0.03, "all methods": {"on_each_member's_sign": {"agree": 1, "disagree": 0, "too_close_to_tell": 2}, "on_each_pair's_order": {"agree": 2, "disagree": 0, "too_close_to_tell": 1}}, "RPBE against r²SCAN+rVV10": {"on_each_member's_sign": {"agree": 1, "disagree": 0, "too_close_to_tell": 2}, "on_each_pair's_order": {"agree": 2, "disagree": 0, "too_close_to_tell": 1}, "mean_difference": 0.0633, "mean_absolute_difference_as_percent_of_the_mean_size": 38.0, "mean_absolute_difference_in_changes_between_members_as_percent_of_their_mean_size": 18.8}, "rev-vdW-DF2 against r²SCAN+rVV10": {"on_each_member's_sign": {"agree": 1, "disagree": 0, "too_close_to_tell": 2}, "on_each_pair's_order": {"agree": 2, "disagree": 0, "too_close_to_tell": 1}, "mean_difference": 0.0133, "mean_absolute_difference_as_percent_of_the_mean_size": 16.0, "mean_absolute_difference_in_changes_between_members_as_percent_of_their_mean_size": 12.5}, "HSE06 against r²SCAN+rVV10": {"on_each_member's_sign": {"agree": 1, "disagree": 0, "too_close_to_tell": 2}, "on_each_pair's_order": {"agree": 2, "disagree": 0, "too_close_to_tell": 1}, "mean_difference": 0.0367, "mean_absolute_difference_as_percent_of_the_mean_size": 22.0, "mean_absolute_difference_in_changes_between_members_as_percent_of_their_mean_size": 2.1}}}]}